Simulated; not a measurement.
{"material": "R-3m CuAlO₂(01-12) on Pmc2₁ InGaN₂(100) [wurtzite (11-20)]", "family": "junctions of semiconductors and insulators", "design": {"substrate": "InGaN2", "film": "CuAlO2", "fit": 1}, "method": "One abrupt interface between two stoichiometric slabs in vacuum, at 0 K, with the film strained to the substrate. Indices are on the axes of each space group's standard setting. Each crystal was relaxed beforehand in r²SCAN+rVV10 in VASP. The learned potential PET-MAD ranked its faces and endings, and with D3 chose the arrangement, and but for magnetic metals and some other magnets set the film's thinning and inner displacements and each slab's far face, which DFT holds as they are. r²SCAN+rVV10 in our DFT code (PAW, 480 eV, dipole correction) relaxed up to 6 Å on each side of the interface, and the same atoms of each slab alone, for up to three pairs of endings. The values are those of the pair with the highest work of separation less the cost of its two cuts, which is the potential's less what the bare slabs gain in DFT. Band edges are those of the unstrained bulk crystals in HSE06, plus any spin–orbit shift from r²SCAN in VASP, lined up by the atoms' potentials in each slab's middle, and followed to the interface along any field there.", "check_against_measurements": {"summary": "The valence offsets were compared with published measurements on 103 pairs, whatever face was measured, and the conduction offsets on 40, many of them derived from measured gaps. They were 0.91 and 0.93 eV off (root mean square). Half of the valence offsets were within 0.38 eV, but 19 missed by over 1 eV, and the worst by 3.9 eV. Sorted afterwards, those with a face that is said to be made neutral by a partly filled plane, or with a warning of a field, did no better than predicting no change, and those with a gap of over 6 eV were about 1.2 eV off. The work and the dipole are unchecked. About a fifth of the library was added after this comparison: most of its magnets, ordered alloys and semimetals, every crystal of over 24 atoms, and those with Pr, Nd or a noble gas.", "properties": {"valence offset": {"bar": "missed, with a mean error in a change of 0.92 eV, against a bar of 0.35 and 1.76 for predicting no change", "least_change_taken_as_resolved": "0.95 eV"}, "conduction offset": {"bar": "missed, with a mean error in a change of 0.70 eV, against a bar of 0.35 and 1.42 for predicting no change", "least_change_taken_as_resolved": "0.95 eV"}}}, "known_limit": "Our DFT code often warns that a k-mesh, which is shifted off Γ, lacks the crystal's symmetry. For 107 bulk crystals with that warning, the HSE06 gaps were within 0.1 eV of VASP's. Its effect on the slabs is untested.", "warnings": ["Under this face, InGaN₂'s ordered cell has planes with unlike shares of In and Ga, where a random alloy's are alike. So its bare levels and the values belong to this ordering and ending, and needn't be the alloy's.", "InGaN₂ is a small ordered cell, which stands for a crystal whose mixed atoms are usually disordered. Its gap and band edges may differ from a random one's by a few tenths of an eV.", "Nothing tests how far the two crystals would react in time, or whether this interface could be grown. Other faces, endings or oxygen contents can give very different values."], "caution": "Some of these results are doubtful; see the notes after them.", "substrate": {"formula": "InGaN2", "space_group": "Pmc2_1", "lattice_lengths_A": [3.341, 5.848, 5.45], "face": "(100)", "cells_in_the_ending": 1, "outer_planes_before_relaxing": "Ga₂N₂, In₂N₂ at 1.7 Å", "on_the_relaxed_bare_face": "each element's outermost atom lies at a depth of 0.0 Å for N, 0.3 Å for Ga and 1.6 Å for In", "hse06_gap_eV": 1.59, "r2scan_rvv10_gap_without_spin_orbit_coupling_eV": 0.82, "spin_orbit_coupling_included": true, "bare_ionisation_energy_eV": 6.71, "bare_electron_affinity_eV": 5.12}, "film": {"formula": "CuAlO2", "space_group": "R-3m", "lattice_lengths_A": [2.834, 2.834, 16.945], "face": "(01-12)", "cells_in_the_ending": 1, "outer_planes_before_relaxing": "O, CuAl at 0.5 Å, O at 1.0 Å, O at 2.4 Å", "on_the_relaxed_bare_face": "each element's outermost atom lies at a depth of 0.0 Å for O, 0.5 Å for Cu and 0.6 Å for Al", "note": "The lattice lengths are the unstrained crystal's, and the bare levels the strained film's.", "hse06_gap_eV": 3.5, "r2scan_rvv10_gap_without_spin_orbit_coupling_eV": 2.24, "spin_orbit_coupling_included": true, "bare_ionisation_energy_eV": 6.1, "bare_electron_affinity_eV": 2.6}, "fit": "2 cells of CuAlO₂(01-12) on 1 of InGaN₂(100), with [2-1-10] along [001], in 31.9 Å² and 120 atoms; the film is strained by −0.5% and −3.9% in the plane and +1.3% along its normal", "values": {"valence_offset_eV": 0.59, "conduction_offset_eV": 2.49, "work_of_separation_J_per_m2": 1.37, "shortest_distance_across_A": 2.01, "interface_dipole_eV": -0.03, "alignment": "staggered (type II), with the lower conduction edge in InGaN₂ and the higher valence edge in CuAlO₂"}, "standard_errors": {"valence_offset_eV": 0.2, "conduction_offset_eV": 0.2, "interface_dipole_eV": 0.2}, "definitions": {"valence_offset_eV": "The film's valence edge less the substrate's.", "conduction_offset_eV": "The film's conduction edge less the substrate's.", "work_of_separation_J_per_m2": "The energy to part the interface into two relaxed slabs, with the film still strained.", "shortest_distance_across_A": "The shortest distance between an atom of the substrate and one of the film.", "interface_dipole_eV": "How far joining raises the film's levels against the substrate's, from where a common vacuum level puts them.", "standard_errors": "Rough allowances for tied endings, a field in a slab, charge in r²SCAN's bands or a semimetal's gap on the k-mesh. They aren't statistical, and leave out the method's own error."}, "search": ["the learned potential PET-MAD, with D3's dispersion, relaxed 32 placings of 2 pairs of endings, and has a work of separation of 1.34 J/m² for this one", "InGaN₂ ends, before relaxing and in one cell of its face, in Ga₂N₂, In₂N₂ at 1.7 Å", "CuAlO₂ ends, before relaxing and in one cell of its face, in O, CuAl at 0.5 Å, O at 1.0 Å, O at 2.4 Å", "InGaN₂'s indices are on its ordered cell's axes, and its (100) is the (11-20) face of its parent wurtzite"], "other_endings": ["in the same DFT with InGaN₂ ending in In₂N₂, Ga₂N₂ at 1.7 Å, which ranks 0.15 J/m² behind: valence offset +0.16 eV, conduction offset +2.07 eV, dipole +0.73 eV and work of separation 1.22 J/m², with a bare ionisation energy of 5.53 eV for InGaN₂ and Al–N nearest across (its joined cell's furthest atom, of Cu, moved 0.45 Å)"], "bonding": "shortest distance across 2.01 Å (Al–N, the film's atom first); contacts within 1.17 times their covalent radii and 0.7 Å of both atoms' shortest: Al–N 3.1 per nm² at 2.01 Å, O–Ga 3.1 per nm² at 2.13 Å, Cu–N 3.1 per nm² at 2.17 Å, Cu–Ga 3.1 per nm² at 2.54 Å", "structure": {"cell_A": [[5.45, 0.0, 0.0], [0.0, 5.848, 0.0], [0.0, 0.0, 56.0]], "symbols": "In In N N Ga Ga N N In In N N Ga Ga N N In In N N Ga Ga N N In In N N Ga Ga N N In In N N Ga Ga N N In In N N Ga Ga N N In In N N Ga Ga N N O Cu Al O O Cu Al O O Cu Al O O Cu Al O O Cu Al O O Cu Al O O Cu Al O O Cu Al O O Cu Al O O Cu Al O O Cu Al O O Cu Al O O Cu Al O O Cu Al O O Cu Al O O Cu Al O", "substrate_atoms": 56, "positions_from_the_learned_potential_A": [[0.11, 4.96, 7.59], [2.84, 0.89, 7.59], [2.16, 4.76, 7.48], [4.89, 1.09, 7.48], [2.73, 3.87, 9.1], [0.0, 1.98, 9.1], [4.67, 3.75, 9.09], [1.95, 2.1, 9.09], [0.0, 4.83, 10.8], [2.73, 1.01, 10.8], [2.18, 4.77, 10.8], [4.9, 1.08, 10.8], [2.73, 3.86, 12.46], [0.01, 1.99, 12.46], [4.68, 3.76, 12.46], [1.95, 2.09, 12.46], [0.0, 4.84, 14.13], [2.73, 1.01, 14.13], [2.17, 4.77, 14.13], [4.9, 1.08, 14.13], [2.73, 3.86, 15.8], [0.01, 1.99, 15.8], [4.68, 3.76, 15.8], [1.95, 2.09, 15.8], [0.0, 4.84, 17.47], [2.73, 1.01, 17.47], [2.17, 4.77, 17.47], [4.9, 1.08, 17.47], [2.73, 3.86, 19.14], [0.01, 1.99, 19.14], [4.68, 3.76, 19.14], [1.95, 2.09, 19.14], [0.0, 4.84, 20.81], [2.73, 1.01, 20.81], [2.17, 4.77, 20.81], [4.9, 1.08, 20.81], [2.73, 3.86, 22.48], [0.01, 1.99, 22.48], [4.68, 3.76, 22.48], [1.95, 2.09, 22.48], [0.0, 4.84, 24.15], [2.73, 1.01, 24.15], [2.17, 4.77, 24.15], [4.9, 1.08, 24.15], [2.74, 3.86, 25.78], [0.02, 1.99, 25.76], [4.69, 3.76, 25.84], [1.96, 2.08, 25.86], [0.01, 4.82, 27.54], [2.72, 1.02, 27.58], [2.17, 4.81, 27.45], [4.87, 1.02, 27.39], [2.83, 3.79, 28.91], [0.06, 2.01, 28.85], [4.67, 3.69, 29.19], [1.89, 2.2, 29.22], [4.39, 1.61, 48.52], [4.39, 3.39, 48.02], [3.02, 0.63, 47.92], [4.38, 5.2, 47.56], [3.02, 0.92, 46.08], [3.03, 2.69, 45.59], [4.39, 5.6, 45.61], [3.02, 4.46, 45.08], [4.39, 0.23, 43.74], [4.39, 2.01, 43.21], [3.02, 4.93, 43.21], [4.39, 3.77, 42.68], [3.03, 5.41, 41.36], [3.02, 1.33, 40.82], [4.39, 4.25, 40.82], [3.02, 3.09, 40.29], [4.39, 4.73, 38.97], [4.39, 0.65, 38.43], [3.02, 3.57, 38.43], [4.39, 2.41, 37.9], [3.03, 4.05, 36.58], [3.02, 5.82, 36.04], [4.39, 2.89, 36.05], [3.02, 1.74, 35.52], [4.38, 3.36, 34.19], [4.4, 5.12, 33.7], [3.0, 2.2, 33.66], [4.4, 1.04, 33.21], [3.05, 2.67, 31.8], [3.0, 4.48, 31.4], [4.37, 1.41, 31.43], [3.03, 0.35, 30.84], [1.66, 1.61, 48.52], [1.66, 3.39, 48.02], [0.3, 0.63, 47.92], [1.66, 5.2, 47.56], [0.3, 0.92, 46.08], [0.3, 2.69, 45.59], [1.66, 5.6, 45.61], [0.3, 4.46, 45.08], [1.66, 0.23, 43.74], [1.66, 2.01, 43.21], [0.3, 4.93, 43.21], [1.66, 3.77, 42.68], [0.3, 5.41, 41.36], [0.3, 1.33, 40.82], [1.66, 4.25, 40.82], [0.3, 3.09, 40.29], [1.66, 4.73, 38.97], [1.66, 0.65, 38.43], [0.3, 3.57, 38.43], [1.66, 2.41, 37.9], [0.3, 4.05, 36.58], [0.3, 5.82, 36.04], [1.66, 2.89, 36.05], [0.3, 1.74, 35.52], [1.67, 3.39, 34.19], [1.64, 5.15, 33.63], [0.32, 2.24, 33.63], [1.65, 1.06, 33.12], [0.29, 2.7, 31.78], [0.16, 4.48, 30.94], [1.69, 1.56, 31.09], [0.21, 0.59, 30.48]], "relaxed_positions_A": [[0.11, 4.96, 7.59], [2.84, 0.89, 7.59], [2.16, 4.76, 7.48], [4.89, 1.09, 7.48], [2.73, 3.87, 9.1], [0.0, 1.98, 9.1], [4.67, 3.75, 9.09], [1.95, 2.1, 9.09], [0.0, 4.83, 10.8], [2.73, 1.01, 10.8], [2.18, 4.77, 10.8], [4.9, 1.08, 10.8], [2.73, 3.86, 12.46], [0.01, 1.99, 12.46], [4.68, 3.76, 12.46], [1.95, 2.09, 12.46], [0.0, 4.84, 14.13], [2.73, 1.01, 14.13], [2.17, 4.77, 14.13], [4.9, 1.08, 14.13], [2.73, 3.86, 15.8], [0.01, 1.99, 15.8], [4.68, 3.76, 15.8], [1.95, 2.09, 15.8], [0.0, 4.84, 17.47], [2.73, 1.01, 17.47], [2.17, 4.77, 17.47], [4.9, 1.08, 17.47], [2.73, 3.86, 19.14], [0.01, 1.99, 19.14], [4.68, 3.76, 19.14], [1.95, 2.09, 19.14], [0.0, 4.84, 20.81], [2.73, 1.01, 20.81], [2.17, 4.77, 20.81], [4.9, 1.08, 20.81], [2.73, 3.86, 22.48], [0.01, 1.99, 22.48], [4.68, 3.76, 22.48], [1.95, 2.09, 22.48], [0.0, 4.84, 24.15], [2.73, 1.01, 24.15], [2.17, 4.77, 24.15], [4.9, 1.08, 24.15], [2.75, 3.86, 25.8], [0.02, 1.99, 25.77], [4.69, 3.76, 25.83], [1.97, 2.08, 25.86], [0.01, 4.81, 27.56], [2.73, 1.03, 27.6], [2.17, 4.82, 27.45], [4.87, 1.01, 27.37], [2.81, 3.81, 28.96], [0.06, 1.99, 28.86], [4.66, 3.66, 29.17], [1.89, 2.21, 29.2], [4.38, 1.59, 48.51], [4.38, 3.37, 48.01], [3.01, 0.61, 47.91], [4.38, 5.18, 47.55], [3.01, 0.9, 46.07], [3.02, 2.67, 45.58], [4.38, 5.58, 45.6], [3.01, 4.43, 45.07], [4.38, 0.21, 43.73], [4.38, 1.99, 43.2], [3.02, 4.91, 43.2], [4.38, 3.75, 42.67], [3.02, 5.39, 41.35], [3.01, 1.31, 40.81], [4.38, 4.23, 40.81], [3.01, 3.07, 40.28], [4.38, 4.71, 38.96], [4.38, 0.63, 38.42], [3.02, 3.55, 38.43], [4.38, 2.39, 37.89], [3.02, 4.03, 36.57], [3.01, 5.8, 36.04], [4.38, 2.87, 36.04], [3.01, 1.72, 35.5], [4.37, 3.35, 34.18], [4.39, 5.12, 33.69], [2.99, 2.2, 33.65], [4.39, 1.04, 33.18], [3.04, 2.68, 31.79], [2.96, 4.5, 31.4], [4.36, 1.42, 31.42], [3.02, 0.36, 30.81], [1.65, 1.59, 48.51], [1.65, 3.37, 48.01], [0.29, 0.61, 47.91], [1.65, 5.18, 47.55], [0.29, 0.9, 46.07], [0.29, 2.67, 45.58], [1.65, 5.58, 45.6], [0.29, 4.43, 45.07], [1.65, 0.21, 43.73], [1.65, 1.99, 43.2], [0.29, 4.91, 43.2], [1.65, 3.75, 42.67], [0.29, 5.39, 41.35], [0.29, 1.31, 40.81], [1.65, 4.23, 40.81], [0.29, 3.07, 40.28], [1.65, 4.71, 38.96], [1.65, 0.63, 38.42], [0.29, 3.55, 38.43], [1.65, 2.39, 37.89], [0.29, 4.03, 36.57], [0.29, 5.8, 36.04], [1.65, 2.87, 36.04], [0.29, 1.72, 35.5], [1.66, 3.38, 34.18], [1.63, 5.15, 33.63], [0.31, 2.24, 33.62], [1.64, 1.06, 33.09], [0.28, 2.71, 31.76], [0.16, 4.49, 30.94], [1.68, 1.56, 31.09], [0.19, 0.59, 30.46]], "largest_force_eV_per_A": 0.031}, "notes_on_the_results": {"warnings": ["In r²SCAN's narrower gaps the two crystals' bands overlap, so charge that passes between them may make the offsets too small."]}, "run_times": ["structure search with the learned potential PET-MAD and D3 (120 atoms): 282 s on 16 vCPUs (AMD EPYC).", "r²SCAN+rVV10 potentials and edges of a bulk crystal in our DFT code, 2 runs (4 to 8 atoms): 4 to 5 s each on 16 vCPUs (AMD EPYC).", "HSE06 band edges of a bulk crystal in our DFT code, 2 runs (4 to 8 atoms): 6 to 22 s each on 16 vCPUs (AMD EPYC).", "r²SCAN+rVV10 relaxation of a slab in our DFT code, 5 runs (56 to 120 atoms): 69 to 1,515 s each on 16 vCPUs (Intel Xeon).", "r²SCAN+rVV10 single point of a slab in our DFT code, 5 runs (56 to 120 atoms): 22 to 157 s each on 16 vCPUs (AMD EPYC, Intel Xeon)."]}